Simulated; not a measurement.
{"series": "Selective deposition: InCp [(cyclopentadienyl)indium] on a layer of each inhibitor on bare Mo(110)", "what_changes": "the inhibitor", "about": "These values are gathered from the members' own records, and the series may have further members that aren't given here. A pair of members is compared in the methods that have both. The methods disagree on it if two put it in opposite orders, each by more than any stated margin, and it's otherwise too close to tell if one is within that margin. Signs are counted likewise. A percentage is null where the mean size is within the margin. Agreement between methods doesn't show that they're right.", "quantities": [{"quantity": "the whole precursor's adsorption energy on the full layer, in eV", "methods_and_checks": ["Plane-wave PAW DFT on slabs in the DFT code. Learned potentials proposed the structures, r²SCAN+rVV10 converged them, and any other method is a single point on those. Energies have no zero-point terms. Each member has the fastest of its searched reactions, by transition-state theory at 250 °C and 10 Pa, so the sort can change along the series. A product can fall back until its by-product leaves, or until a further step uses it up, which is assumed to take a second. An H atom that splits off an arriving molecule on a metal is assumed not to return. The layer is one packing in a small periodic cell, on an ideal slab, and a missing molecule repeats in every cell. A real layer has a range of gaps, and boundaries and dirt, and can spread aside to make room. A co-reactant can also change it, as by hydrolysing a silane's remaining ligands. So these numbers don't say whether a real film grows. No barrier in a layer has been checked against a measurement. Forty cases on layers were searched again, from another seed and with twice the effort. In r²SCAN+rVV10, 76 bound states moved by 0.06 eV on average (5% of the binding), and three were lower by 0.2 to 0.9 eV. 126 reactions' tops moved by 0.15 eV (13% of their mean distance from the gas's level): 12 were lower by 0.2 to 1.3 eV, and 14 higher by 0.2 to 1.0. So the fastest rate at 250 °C moved over a hundredfold on 17 of 75 faces. Both searches share their potentials and their rules for sites, and can miss the same path. These are calculated steps on ideal slabs, and no forecast of whether or where a film grows, even where the methods agree. A rule that we built on such steps called 22 of 50 published cases of selective deposition rightly (44%), where always saying “no selectivity” gets 25."], "members": [{"member": "BuSH [butanethiol]", "r²SCAN+rVV10": -0.28, "rev-vdW-DF2": -0.25, "optB88-vdW": -0.37}, {"member": "SiMe₃(NMe₂) [(dimethylamino)trimethylsilane]", "note": "It binds more strongly beyond a barrier to its entry.", "r²SCAN+rVV10": -0.42, "rev-vdW-DF2": -0.36, "optB88-vdW": -0.51}, {"member": "aniline", "r²SCAN+rVV10": -0.57, "rev-vdW-DF2": -0.49, "optB88-vdW": -0.63}], "agreement": {"margin": 0.1, "all methods": {"on_each_member's_sign": {"agree": 3, "disagree": 0}, "on_each_pair's_order": {"agree": 3, "disagree": 0}}, "rev-vdW-DF2 against r²SCAN+rVV10": {"on_each_member's_sign": {"agree": 3, "disagree": 0}, "on_each_pair's_order": {"agree": 3, "disagree": 0}, "mean_difference": 0.0567, "mean_absolute_difference_as_percent_of_the_mean_size": 13.4, "mean_absolute_difference_in_changes_between_members_as_percent_of_their_mean_size": 17.2}, "optB88-vdW against r²SCAN+rVV10": {"on_each_member's_sign": {"agree": 3, "disagree": 0}, "on_each_pair's_order": {"agree": 3, "disagree": 0}, "mean_difference": -0.08, "mean_absolute_difference_as_percent_of_the_mean_size": 18.9, "mean_absolute_difference_in_changes_between_members_as_percent_of_their_mean_size": 10.3}}}, {"quantity": "the energy of the fastest reaction's top on the full layer, from the reactants, in eV", "methods_and_checks": ["Plane-wave PAW DFT on slabs in the DFT code. Learned potentials proposed the structures, r²SCAN+rVV10 converged them, and any other method is a single point on those. Energies have no zero-point terms. Each member has the fastest of its searched reactions, by transition-state theory at 250 °C and 10 Pa, so the sort can change along the series. A product can fall back until its by-product leaves, or until a further step uses it up, which is assumed to take a second. An H atom that splits off an arriving molecule on a metal is assumed not to return. The layer is one packing in a small periodic cell, on an ideal slab, and a missing molecule repeats in every cell. A real layer has a range of gaps, and boundaries and dirt, and can spread aside to make room. A co-reactant can also change it, as by hydrolysing a silane's remaining ligands. So these numbers don't say whether a real film grows. No barrier in a layer has been checked against a measurement. Forty cases on layers were searched again, from another seed and with twice the effort. In r²SCAN+rVV10, 76 bound states moved by 0.06 eV on average (5% of the binding), and three were lower by 0.2 to 0.9 eV. 126 reactions' tops moved by 0.15 eV (13% of their mean distance from the gas's level): 12 were lower by 0.2 to 1.3 eV, and 14 higher by 0.2 to 1.0. So the fastest rate at 250 °C moved over a hundredfold on 17 of 75 faces. Both searches share their potentials and their rules for sites, and can miss the same path. These are calculated steps on ideal slabs, and no forecast of whether or where a film grows, even where the methods agree. A rule that we built on such steps called 22 of 50 published cases of selective deposition rightly (44%), where always saying “no selectivity” gets 25."], "members": [{"member": "BuSH [butanethiol]", "note": "[C₄H₉S]* + InCp → C₅H₅* + [C₄H₉S]In, where the inhibitor's group is in square brackets.", "r²SCAN+rVV10": 1.98, "rev-vdW-DF2": 2.13, "optB88-vdW": 2.17}, {"member": "SiMe₃(NMe₂) [(dimethylamino)trimethylsilane]", "note": "InCp → C₅H₄In* + H*, by C–H scission. Its top is a constrained structure, and no saddle. Somewhere on its path inhibitors have moved across the face, with no barrier calculated for that.", "r²SCAN+rVV10": -0.05, "rev-vdW-DF2": 0.1, "optB88-vdW": 0.0}, {"member": "aniline", "note": "[C₆H₅N]H* + InCp → [C₆H₅N]In* + CpH, where the inhibitor's group is in square brackets.", "r²SCAN+rVV10": 1.17, "rev-vdW-DF2": 1.21, "optB88-vdW": 1.08}], "agreement": {"margin": 0.1, "all methods": {"on_each_member's_sign": {"agree": 2, "disagree": 0, "too_close_to_tell": 1}, "on_each_pair's_order": {"agree": 3, "disagree": 0}}, "rev-vdW-DF2 against r²SCAN+rVV10": {"on_each_member's_sign": {"agree": 2, "disagree": 0, "too_close_to_tell": 1}, "on_each_pair's_order": {"agree": 3, "disagree": 0}, "mean_difference": 0.113, "mean_absolute_difference_as_percent_of_the_mean_size": 10.6, "mean_absolute_difference_in_changes_between_members_as_percent_of_their_mean_size": 5.4}, "optB88-vdW against r²SCAN+rVV10": {"on_each_member's_sign": {"agree": 2, "disagree": 0, "too_close_to_tell": 1}, "on_each_pair's_order": {"agree": 3, "disagree": 0}, "mean_difference": 0.05, "mean_absolute_difference_as_percent_of_the_mean_size": 10.3, "mean_absolute_difference_in_changes_between_members_as_percent_of_their_mean_size": 13.8}}}, {"quantity": "the whole precursor's adsorption energy on the layer with one molecule missing, in eV", "methods_and_checks": ["Plane-wave PAW DFT on slabs in the DFT code. Learned potentials proposed the structures, r²SCAN+rVV10 converged them, and any other method is a single point on those. Energies have no zero-point terms. Each member has the fastest of its searched reactions, by transition-state theory at 250 °C and 10 Pa, so the sort can change along the series. A product can fall back until its by-product leaves, or until a further step uses it up, which is assumed to take a second. An H atom that splits off an arriving molecule on a metal is assumed not to return. The layer is one packing in a small periodic cell, on an ideal slab, and a missing molecule repeats in every cell. A real layer has a range of gaps, and boundaries and dirt, and can spread aside to make room. A co-reactant can also change it, as by hydrolysing a silane's remaining ligands. So these numbers don't say whether a real film grows. No barrier in a layer has been checked against a measurement. Forty cases on layers were searched again, from another seed and with twice the effort. In r²SCAN+rVV10, 76 bound states moved by 0.06 eV on average (5% of the binding), and three were lower by 0.2 to 0.9 eV. 126 reactions' tops moved by 0.15 eV (13% of their mean distance from the gas's level): 12 were lower by 0.2 to 1.3 eV, and 14 higher by 0.2 to 1.0. So the fastest rate at 250 °C moved over a hundredfold on 17 of 75 faces. Both searches share their potentials and their rules for sites, and can miss the same path. These are calculated steps on ideal slabs, and no forecast of whether or where a film grows, even where the methods agree. A rule that we built on such steps called 22 of 50 published cases of selective deposition rightly (44%), where always saying “no selectivity” gets 25."], "members": [{"member": "BuSH [butanethiol]", "r²SCAN+rVV10": -0.32, "rev-vdW-DF2": -0.32, "optB88-vdW": -0.46}, {"member": "SiMe₃(NMe₂) [(dimethylamino)trimethylsilane]", "r²SCAN+rVV10": -2.44, "rev-vdW-DF2": -2.08, "optB88-vdW": -2.02}, {"member": "aniline", "r²SCAN+rVV10": -1.9, "rev-vdW-DF2": -1.68, "optB88-vdW": -1.65}], "agreement": {"margin": 0.1, "all methods": {"on_each_member's_sign": {"agree": 3, "disagree": 0}, "on_each_pair's_order": {"agree": 3, "disagree": 0}}, "rev-vdW-DF2 against r²SCAN+rVV10": {"on_each_member's_sign": {"agree": 3, "disagree": 0}, "on_each_pair's_order": {"agree": 3, "disagree": 0}, "mean_difference": 0.193, "mean_absolute_difference_as_percent_of_the_mean_size": 12.4, "mean_absolute_difference_in_changes_between_members_as_percent_of_their_mean_size": 17.0}, "optB88-vdW against r²SCAN+rVV10": {"on_each_member's_sign": {"agree": 3, "disagree": 0}, "on_each_pair's_order": {"agree": 3, "disagree": 0}, "mean_difference": 0.177, "mean_absolute_difference_as_percent_of_the_mean_size": 17.4, "mean_absolute_difference_in_changes_between_members_as_percent_of_their_mean_size": 26.4}}}, {"quantity": "the energy of the fastest reaction's top on the layer with one molecule missing, from the reactants, in eV", "methods_and_checks": ["Plane-wave PAW DFT on slabs in the DFT code. Learned potentials proposed the structures, r²SCAN+rVV10 converged them, and any other method is a single point on those. Energies have no zero-point terms. Each member has the fastest of its searched reactions, by transition-state theory at 250 °C and 10 Pa, so the sort can change along the series. A product can fall back until its by-product leaves, or until a further step uses it up, which is assumed to take a second. An H atom that splits off an arriving molecule on a metal is assumed not to return. The layer is one packing in a small periodic cell, on an ideal slab, and a missing molecule repeats in every cell. A real layer has a range of gaps, and boundaries and dirt, and can spread aside to make room. A co-reactant can also change it, as by hydrolysing a silane's remaining ligands. So these numbers don't say whether a real film grows. No barrier in a layer has been checked against a measurement. Forty cases on layers were searched again, from another seed and with twice the effort. In r²SCAN+rVV10, 76 bound states moved by 0.06 eV on average (5% of the binding), and three were lower by 0.2 to 0.9 eV. 126 reactions' tops moved by 0.15 eV (13% of their mean distance from the gas's level): 12 were lower by 0.2 to 1.3 eV, and 14 higher by 0.2 to 1.0. So the fastest rate at 250 °C moved over a hundredfold on 17 of 75 faces. Both searches share their potentials and their rules for sites, and can miss the same path. These are calculated steps on ideal slabs, and no forecast of whether or where a film grows, even where the methods agree. A rule that we built on such steps called 22 of 50 published cases of selective deposition rightly (44%), where always saying “no selectivity” gets 25."], "members": [{"member": "BuSH [butanethiol]", "note": "InCp → C₅H₄In* + H*, by C–H scission. Its top is a constrained structure, and no saddle.", "r²SCAN+rVV10": 0.22, "rev-vdW-DF2": 0.36, "optB88-vdW": 0.2}, {"member": "SiMe₃(NMe₂) [(dimethylamino)trimethylsilane]", "note": "InCp → In* + C₅H₅*.", "r²SCAN+rVV10": -2.06, "rev-vdW-DF2": -1.85, "optB88-vdW": -1.84}, {"member": "aniline", "note": "InCp → In* + C₅H₅*.", "r²SCAN+rVV10": -1.58, "rev-vdW-DF2": -1.21, "optB88-vdW": -1.09}], "agreement": {"margin": 0.1, "all methods": {"on_each_member's_sign": {"agree": 3, "disagree": 0}, "on_each_pair's_order": {"agree": 3, "disagree": 0}}, "rev-vdW-DF2 against r²SCAN+rVV10": {"on_each_member's_sign": {"agree": 3, "disagree": 0}, "on_each_pair's_order": {"agree": 3, "disagree": 0}, "mean_difference": 0.24, "mean_absolute_difference_as_percent_of_the_mean_size": 18.7, "mean_absolute_difference_in_changes_between_members_as_percent_of_their_mean_size": 10.1}, "optB88-vdW against r²SCAN+rVV10": {"on_each_member's_sign": {"agree": 3, "disagree": 0}, "on_each_pair's_order": {"agree": 3, "disagree": 0}, "mean_difference": 0.23, "mean_absolute_difference_as_percent_of_the_mean_size": 18.9, "mean_absolute_difference_in_changes_between_members_as_percent_of_their_mean_size": 22.4}}}]}